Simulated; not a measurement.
{"series": "Adsorption of OHx on fluorinated anatase TiO₂(101), with 5.2 terminal F and 5.2 bridging F per nm²", "what_changes": "the number of H", "about": "These values are gathered from the members' own records, and the series may have further members that aren't given here. A pair of members is compared in the methods that have both. The methods disagree on it if two put it in opposite orders, each by more than any stated margin, and it's otherwise too close to tell if one is within that margin. Signs are counted likewise. A percentage is null where the mean size is within the margin. Agreement between methods doesn't show that they're right.", "quantities": [{"quantity": "adsorption energy, in eV", "methods_and_checks": ["Plane-wave PAW DFT, with one adsorbate in a periodic slab's cell. A learned potential proposed the poses, r²SCAN+rVV10 relaxed the best, and the other functionals took its lowest structure, which they relaxed again on metals and left as it was elsewhere, so another form may be lower in them. Each value is for the lowest structure found in which the adsorbate stays whole, counted from the clean slab and the free adsorbate, and is negative for binding. A member that reacted in every start, or in effect in its lowest structure, is missing. Reactions weren't searched for and no barrier was calculated, so a member with no remark on a lower product may be only metastable too. Members can also differ in their cell, as each one's coverage shows, and unlike surfaces in their slab's thickness and in how fully they're ended."], "members": [{"member": "O", "note": "0.9 per nm²; O bonded to the surface's Ti at 2.11 Å, reaching below the outermost atoms; its class is unchecked against measurements", "r²SCAN+rVV10": -1.68, "rev-vdW-DF2": -1.98, "RPBE-D3": -1.46, "HSE06-D3": -1.27, "ωB97M-V": -1.37}, {"member": "OH", "note": "0.9 per nm²; O bonded to the surface's Ti at 2.11 Å; its class is unchecked against measurements", "r²SCAN+rVV10": -0.31, "rev-vdW-DF2": -0.36, "RPBE-D3": -0.12, "HSE06-D3": -0.01, "ωB97M-V": -0.04}, {"member": "H2O", "note": "0.9 per nm²; O bonded to the surface's Ti at 2.25 Å, hydrogen-bonded; its class is unchecked against measurements", "r²SCAN+rVV10": -0.39, "rev-vdW-DF2": -0.26, "RPBE-D3": -0.21, "HSE06-D3": -0.21, "ωB97M-V": -0.31}], "agreement": {"margin": 0.05, "all methods": {"on_each_member's_sign": {"agree": 2, "disagree": 0, "too_close_to_tell": 1}, "on_each_pair's_order": {"agree": 2, "disagree": 1}}, "rev-vdW-DF2 against r²SCAN+rVV10": {"on_each_member's_sign": {"agree": 3, "disagree": 0}, "on_each_pair's_order": {"agree": 2, "disagree": 1}, "mean_difference": -0.0733, "mean_absolute_difference_as_percent_of_the_mean_size": 20.2, "mean_absolute_difference_in_changes_between_members_as_percent_of_their_mean_size": 31.4}, "RPBE-D3 against r²SCAN+rVV10": {"on_each_member's_sign": {"agree": 3, "disagree": 0}, "on_each_pair's_order": {"agree": 3, "disagree": 0}, "mean_difference": 0.197, "mean_absolute_difference_as_percent_of_the_mean_size": 24.8, "mean_absolute_difference_in_changes_between_members_as_percent_of_their_mean_size": 2.9}, "HSE06-D3 against r²SCAN+rVV10": {"on_each_member's_sign": {"agree": 2, "disagree": 0, "too_close_to_tell": 1}, "on_each_pair's_order": {"agree": 3, "disagree": 0}, "mean_difference": 0.297, "mean_absolute_difference_as_percent_of_the_mean_size": 37.4, "mean_absolute_difference_in_changes_between_members_as_percent_of_their_mean_size": 16.8}, "ωB97M-V against r²SCAN+rVV10": {"on_each_member's_sign": {"agree": 2, "disagree": 0, "too_close_to_tell": 1}, "on_each_pair's_order": {"agree": 3, "disagree": 0}, "mean_difference": 0.22, "mean_absolute_difference_as_percent_of_the_mean_size": 27.7, "mean_absolute_difference_in_changes_between_members_as_percent_of_their_mean_size": 16.8}}}]}